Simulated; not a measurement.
{"formula": "VTc2Se4", "space_group": "P1", "property": "plasma frequency and Fermi velocity", "method": {"name": "r²SCAN", "program": "The DFT code and BoltzTraP2 26.3.1", "known_error": "In our tests on 28 metals, its plasma frequencies missed the measured ones by 13% in the median and were mostly too high, most of all in the magnets Fe and FeSn, at 1.7 and 2.6 times the measured."}, "notes": ["BoltzTraP2 interpolated the bands from 8004 irreducible k-points. The sums over the Fermi surface are at 300 K, without spin–orbit coupling. The plasma frequency is Drude's, unscreened. All electrons are taken to have one mean free path λ, which isn't calculated. Correlations that make electrons heavier are left out."], "caution": "Some of these results are doubtful; see the notes after them.", "values": {"plasma_frequency_eV": 0.46, "rms_fermi_velocity_1e5_m_per_s": 1.68, "resistivity_times_mean_free_path_1e-16_ohm_m2": 468, "lowest_plasma_frequency_eV": 0.23, "highest_plasma_frequency_eV": 0.7, "resistivity_times_mean_free_path_along_best_axis_1e-16_ohm_m2": 228, "resistivity_times_mean_free_path_along_worst_axis_1e-16_ohm_m2": null}, "structure": {"cell": {"a": 6.631, "b": 6.671, "c": 6.709, "alpha": 93.55, "beta": 93.61, "gamma": 93.39}, "sites": [["V", "1a", 0, 0, 0], ["V", "1a", 0.1412, 0.1829, 0.6761], ["Tc", "1a", 0.0416, 0.3496, 0.2065], ["Tc", "1a", 0.1796, 0.5235, 0.8987], ["Tc", "1a", 0.3429, 0.2087, 0.0289], ["Tc", "1a", 0.8389, 0.3044, 0.8582], ["Se", "1a", 0.2029, 0.0349, 0.3202], ["Se", "1a", 0.3093, 0.8857, 0.8132], ["Se", "1a", 0.3755, 0.5418, 0.2268], ["Se", "1a", 0.4674, 0.3758, 0.7201], ["Se", "1a", 0.7144, 0.1344, 0.1673], ["Se", "1a", 0.8212, 0.9704, 0.6669], ["Se", "1a", 0.8662, 0.6348, 0.0647], ["Se", "1a", 0.9681, 0.4889, 0.5696]], "relaxed_in": "r²SCAN", "starting_structure": "a guess, made by putting other elements into another crystal's structure, and relaxing or resizing it with learned potentials"}, "ground_state": {"method": "r²SCAN", "program": "dft", "energy_above_hull_meV_per_atom": 0, "magnetic_order": "none"}, "notes_on_the_results": {"notes": ["The plasma frequency is 0.70 eV at 6° from a, 0.30 at 5° from [01−1] and 0.23 at 6° from [011], with a root mean square of 0.46. On their own k-mesh, these sums have 0.060 states per eV and atom at the Fermi level.", "The resistivity times λ is 228 × 10⁻¹⁶ Ω m² at 6° from a, 855 at 21° from [01−1] and 1200 at 22° from [011], with a harmonic mean of 468. A product of over 999 isn't given as a value, since it is only rough, and the k-mesh's noise can make it far too low.", "In this method it has few carriers, whose number rests on a slight overlap of the bands, so these figures are only rough.", "The remaining notes are on the crystal's structure and ground state.", "The ground state's bands, in r²SCAN, touch or overlap only slightly, and that functional can close a real gap."]}, "run_times": {"this_property": ["r²SCAN single point with band energies, 16 runs (14 atoms, 168 k-points): from 27 s (bands at 126 k-points) to 5.2 min (bands at 1,334 k-points) on 16 vCPUs, summing to 45 min.", "BoltzTraP2, band interpolation and Boltzmann transport, 4 runs (14 atoms, 3 bands): from 3 s (126 irreducible k-points) to 52 s (2,926 irreducible k-points) on 4 vCPUs (AMD EPYC), summing to 65 s.", "BoltzTraP2, band interpolation and Boltzmann transport (14 atoms, 3 bands, 8,004 irreducible k-points): 2.8 min on 32 vCPUs (AMD EPYC).", "Together these used 14 vCPU-hours."]}}